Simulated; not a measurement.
{"material": "P6₃mc BeO(0001)A on Pnma YScO₃(110)", "family": "junctions of semiconductors and insulators", "design": {"substrate": "YScO3", "film": "BeO", "fit": 1}, "method": "One abrupt interface between two stoichiometric slabs in vacuum, at 0 K, with the film strained to the substrate. Indices are on the axes of each space group's standard setting. Each crystal was relaxed beforehand in r²SCAN+rVV10 in VASP. The learned potential PET-MAD ranked its faces and endings, and with D3 chose the arrangement, and but for magnetic metals and some other magnets set the film's thinning and inner displacements and each slab's far face, which DFT holds as they are. r²SCAN+rVV10 in our DFT code (PAW, 480 eV, dipole correction) relaxed up to 6 Å on each side of the interface, and the same atoms of each slab alone, for up to three pairs of endings. The values are those of the pair whose joined cell has the lowest energy in that DFT, once their unlike far faces are allowed for. The joined cells have the same atoms, and what one far face costs more than another is taken from single points of the same method, on slabs as wide as one repeat of the ending, which have those far faces, as the potential relaxed them, under the same top. Band edges are those of the unstrained bulk crystals in HSE06, plus any spin–orbit shift, lined up by the atoms' potentials in each slab's middle, and followed to the interface along any field there. The spin–orbit shifts of YScO₃ are from r²SCAN in VASP.", "check_against_measurements": {"summary": "The valence offsets were compared with published measurements on 103 pairs, whatever face was measured, and the conduction offsets on 40, many of them derived from measured gaps. They were 0.91 and 0.93 eV off (root mean square). Half of the valence offsets were within 0.38 eV, but 19 missed by over 1 eV, and the worst by 3.9 eV. Sorted afterwards, those with a face that is said to be made neutral by a partly filled plane, or with a warning of a field, did no better than predicting no change, and those with a gap of over 6 eV were about 1.2 eV off. The work and the dipole are unchecked. About a fifth of the library was added after this comparison: most of its magnets, ordered alloys and semimetals, every crystal of over 24 atoms, and those with Pr, Nd or a noble gas.", "properties": {"valence offset": {"bar": "missed, with a mean error in a change of 0.92 eV, against a bar of 0.35 and 1.76 for predicting no change", "least_change_taken_as_resolved": "0.95 eV"}, "conduction offset": {"bar": "missed, with a mean error in a change of 0.70 eV, against a bar of 0.35 and 1.42 for predicting no change", "least_change_taken_as_resolved": "0.95 eV"}}}, "warnings": ["Nothing tests how far the two crystals would react in time, or whether this interface could be grown. Other faces, endings or oxygen contents can give very different values."], "caution": "Some of these results are doubtful; see the notes after them.", "substrate": {"formula": "YScO3", "space_group": "Pnma", "lattice_lengths_A": [5.715, 7.888, 5.417], "face": "(110)", "cells_in_the_ending": 1, "outer_planes_before_relaxing": "Y, O₂ at 0.5 Å, O at 0.9 Å, Sc₂ at 1.5 Å (the cut goes through a plane of YO₃, and leaves it partly filled, with O₂)", "on_the_relaxed_bare_face": "each element's outermost atom lies at a depth of 0.0 Å for Y, 0.1 Å for O and 1.2 Å for Sc", "hse06_gap_eV": 6.29, "r2scan_rvv10_gap_without_spin_orbit_coupling_eV": 5.03, "spin_orbit_coupling_included": true, "bare_ionisation_energy_eV": 5.86, "bare_electron_affinity_eV": -0.43}, "film": {"formula": "BeO", "space_group": "P6_3mc", "lattice_lengths_A": [2.689, 2.689, 4.366], "face": "(0001)A", "cells_in_the_ending": 4, "outer_planes_before_relaxing": "Be₃, O₄ at 0.5 Å, Be₄ at 2.2 Å, O₄ at 2.7 Å", "on_the_relaxed_bare_face": "each element's outermost atom lies at a depth of 0.0 Å for Be and 0.1 Å for O", "note": "The lattice lengths are the unstrained crystal's, and the bare levels the strained film's.", "hse06_gap_eV": 9.59, "r2scan_rvv10_gap_without_spin_orbit_coupling_eV": 8.51, "spin_orbit_coupling_included": false, "bare_ionisation_energy_eV": 7.74, "bare_electron_affinity_eV": -1.85}, "fit": "8 cells of BeO(0001)A on 1 of YScO₃(110), with [11-20] along [001], in 52.8 Å² and 224 atoms; the film is strained by +4.6% and +0.7% in the plane and −0.8% along its normal", "values": {"valence_offset_eV": -0.77, "conduction_offset_eV": 2.53, "work_of_separation_J_per_m2": 2.01, "shortest_distance_across_A": 1.61, "interface_dipole_eV": 1.11, "alignment": "straddling (type I), with the lower conduction edge in YScO₃ and the higher valence edge in YScO₃"}, "standard_errors": {"valence_offset_eV": 0.24, "conduction_offset_eV": 0.24, "interface_dipole_eV": 0.24}, "definitions": {"valence_offset_eV": "The film's valence edge less the substrate's.", "conduction_offset_eV": "The film's conduction edge less the substrate's.", "work_of_separation_J_per_m2": "The energy to part the interface into two relaxed slabs, with the film still strained.", "shortest_distance_across_A": "The shortest distance between an atom of the substrate and one of the film.", "interface_dipole_eV": "How far joining raises the film's levels against the substrate's, from where a common vacuum level puts them.", "standard_errors": "Rough allowances for tied endings, a field in a slab, charge in r²SCAN's bands or a semimetal's gap on the k-mesh. They aren't statistical, and leave out the method's own error."}, "search": ["the learned potential PET-MAD, with D3's dispersion, relaxed 64 placings of 4 pairs of endings, and has a work of separation of 2.19 J/m² for this one", "YScO₃ ends, before relaxing and in one cell of its face, in Y, O₂ at 0.5 Å, O at 0.9 Å, Sc₂ at 1.5 Å (the cut goes through a plane of YO₃, and leaves it partly filled, with O₂)", "BeO(0001)A is made neutral by a partly filled outer plane, and ends, before relaxing and in 4 cells of its face, in Be₃, O₄ at 0.5 Å, Be₄ at 2.2 Å, O₄ at 2.7 Å"], "other_endings": ["in the same DFT with YScO₃ ending in O₂, YO at 0.7 Å, Sc₂ at 1.4 Å, YO at 2.1 Å (the cut goes through a plane of YO₃, and leaves it partly filled, with O₂) and BeO ending in O, Be₄ at 1.7 Å, O₄ at 2.2 Å, which ranks 0.25 J/m² behind: valence offset −1.69 eV, conduction offset +1.61 eV, dipole +0.31 eV and work of separation 2.57 J/m², with a bare ionisation energy of 7.58 eV for YScO₃, a bare ionisation energy of 9.58 eV for BeO and Be–O nearest across (its joined cell's furthest atom, of O, moved 2.51 Å; less sure, for a field in a slab, states deep in a bare slab's gap, a rearranged joined cell and a rearranged bare slab)", "in the same DFT with BeO ending in O, Be₄ at 1.7 Å, O₄ at 2.2 Å, which ranks 0.49 J/m² behind: valence offset −2.77 eV, conduction offset +0.53 eV, dipole +0.95 eV and work of separation 2.23 J/m², with a bare ionisation energy of 9.58 eV for BeO and Be–O nearest across (its joined cell's furthest atom, of Y, moved 0.81 Å; less sure, for a field in a slab, states deep in a bare slab's gap and a rearranged bare slab)"], "bonding": "shortest distance across 1.61 Å (Be–O, the film's atom first); contacts within 1.17 times their covalent radii and 0.7 Å of both atoms' shortest: Be–O 5.7 per nm² at 1.61–1.66 Å, O–Y 5.7 per nm² at 2.27–2.30 Å", "structure": {"cell_A": [[5.417, 0.0, 0.0], [0.0, 9.741, 0.0], [0.0, 0.0, 51.2]], "symbols": "Y O O O Sc Sc O Y O O O O Y O Sc Sc O Y O O O O Y O Sc Sc O Y O O O O Y O Sc Sc O Y O O O O Y O Sc Sc O Y O O O O Y O Sc Sc O Y O O O O Y O Sc Sc O Y O O O O Y O Sc Sc O O O Y Be O O O O Be Be Be Be O O O O Be Be Be Be O O O O Be Be Be Be O O O O Be Be Be Be O O O O Be Be Be Be O O O O Be Be Be Be O O O O Be Be Be Be O O O O Be Be Be Be O O O O Be Be Be Be O O O O Be Be Be Be O O O O Be Be Be Be O O O O Be Be Be Be O O O O Be Be Be Be O O O O Be Be Be Be O O O O Be Be Be Be O O O O Be Be Be Be O O O O Be Be Be Be O O O O Be Be Be", "substrate_atoms": 80, "positions_from_the_learned_potential_A": [[5.35, 0.51, 6.63], [0.87, 8.28, 6.72], [3.27, 0.29, 6.8], [4.7, 2.63, 7.13], [2.88, 2.09, 7.8], [0.09, 6.87, 7.83], [1.1, 0.92, 8.39], [2.49, 8.78, 8.5], [2.05, 3.75, 8.58], [4.57, 5.41, 8.91], [1.66, 6.72, 8.96], [4.66, 8.28, 9.02], [5.42, 3.35, 9.11], [3.74, 1.37, 9.45], [5.42, 0.3, 10.1], [2.77, 5.18, 9.88], [1.65, 8.97, 10.6], [0.11, 6.92, 10.89], [0.69, 2.08, 10.93], [3.75, 3.74, 11.1], [1.1, 4.94, 11.21], [3.41, 6.6, 11.41], [2.81, 1.74, 11.48], [4.37, 9.48, 11.75], [2.71, 8.38, 12.3], [0.0, 3.51, 12.3], [1.03, 7.31, 12.88], [2.61, 5.32, 13.17], [2.01, 0.43, 13.2], [4.39, 2.05, 13.41], [1.68, 3.3, 13.51], [4.71, 4.92, 13.72], [5.31, 0.02, 13.76], [3.73, 7.78, 14.04], [0.0, 6.71, 14.62], [2.71, 1.84, 14.62], [1.68, 5.63, 15.2], [0.1, 3.65, 15.48], [0.7, 8.49, 15.51], [3.73, 0.37, 15.73], [1.03, 1.62, 15.82], [3.41, 3.24, 16.04], [2.81, 8.09, 16.07], [4.39, 6.11, 16.35], [2.71, 5.03, 16.93], [0.0, 0.16, 16.93], [1.03, 3.95, 17.51], [2.61, 1.97, 17.79], [2.01, 6.82, 17.82], [4.39, 8.44, 18.04], [1.68, 9.68, 18.14], [4.71, 1.56, 18.35], [5.31, 6.41, 18.38], [3.73, 4.43, 18.67], [0.0, 3.35, 19.25], [2.71, 8.22, 19.25], [1.66, 2.26, 19.82], [0.09, 0.26, 20.08], [0.7, 5.13, 20.13], [3.81, 6.79, 20.29], [1.04, 8.01, 20.44], [3.39, 9.65, 20.63], [2.82, 4.82, 20.67], [4.36, 2.72, 20.93], [2.72, 1.68, 21.51], [0.04, 6.57, 21.64], [1.02, 0.6, 22.1], [2.66, 8.4, 22.46], [2.0, 3.49, 22.56], [4.36, 5.03, 22.49], [1.87, 6.33, 22.6], [4.7, 7.96, 22.96], [5.26, 2.97, 22.98], [3.76, 1.0, 23.2], [0.08, 9.64, 23.72], [2.86, 4.95, 23.72], [1.84, 8.95, 24.5], [0.57, 1.68, 24.67], [3.9, 3.53, 24.67], [2.75, 1.49, 25.16], [1.48, 7.1, 44.57], [2.91, 2.97, 44.04], [1.48, 5.61, 44.05], [0.05, 2.97, 44.04], [4.19, 5.44, 43.88], [0.03, 6.21, 43.41], [1.48, 3.83, 43.65], [2.94, 6.21, 43.41], [4.19, 3.96, 43.42], [0.13, 6.29, 41.8], [1.48, 3.86, 41.93], [2.84, 6.3, 41.8], [4.19, 3.86, 41.8], [2.83, 3.04, 41.32], [1.48, 5.47, 41.32], [0.13, 3.04, 41.32], [4.19, 5.47, 41.29], [2.84, 3.02, 39.67], [1.48, 5.46, 39.67], [0.13, 3.02, 39.67], [4.19, 5.46, 39.67], [0.13, 6.28, 39.16], [1.48, 3.85, 39.16], [2.84, 6.28, 39.16], [4.19, 3.85, 39.16], [0.13, 6.29, 37.51], [1.48, 3.86, 37.51], [2.84, 6.29, 37.51], [4.19, 3.86, 37.51], [2.84, 3.04, 36.99], [1.48, 5.47, 36.99], [0.13, 3.04, 36.99], [4.19, 5.47, 36.99], [2.84, 3.02, 35.34], [1.48, 5.46, 35.34], [0.13, 3.02, 35.34], [4.19, 5.46, 35.34], [0.13, 6.28, 34.83], [1.48, 3.85, 34.83], [2.84, 6.28, 34.83], [4.19, 3.85, 34.83], [0.13, 6.29, 33.18], [1.48, 3.86, 33.18], [2.84, 6.29, 33.18], [4.19, 3.86, 33.18], [2.84, 3.04, 32.66], [1.48, 5.47, 32.66], [0.13, 3.04, 32.66], [4.19, 5.47, 32.66], [2.84, 3.02, 31.01], [1.48, 5.46, 31.01], [0.13, 3.02, 31.01], [4.19, 5.46, 31.01], [0.13, 6.28, 30.49], [1.48, 3.85, 30.49], [2.84, 6.28, 30.49], [4.19, 3.85, 30.49], [0.13, 6.3, 28.84], [1.46, 3.87, 28.84], [2.83, 6.3, 28.82], [4.18, 3.85, 28.89], [2.85, 3.0, 28.37], [1.44, 5.52, 28.32], [0.07, 3.01, 28.41], [4.24, 5.45, 28.27], [2.77, 3.07, 26.79], [1.55, 5.42, 26.67], [0.09, 3.04, 26.78], [4.1, 5.38, 26.68], [1.44, 3.89, 26.76], [2.85, 6.25, 26.67], [4.13, 3.86, 26.24], [4.19, 2.23, 44.57], [0.21, 7.84, 44.04], [4.19, 0.74, 44.05], [2.76, 7.85, 44.04], [1.48, 0.57, 43.88], [2.74, 1.34, 43.41], [4.19, 8.7, 43.65], [0.23, 1.34, 43.41], [1.48, 8.83, 43.42], [2.84, 1.42, 41.8], [4.19, 8.73, 41.93], [0.13, 1.42, 41.8], [1.48, 8.73, 41.8], [0.12, 7.91, 41.32], [4.19, 0.6, 41.32], [2.84, 7.91, 41.32], [1.48, 0.6, 41.29], [0.13, 7.89, 39.67], [4.19, 0.59, 39.67], [2.84, 7.89, 39.67], [1.48, 0.59, 39.67], [2.84, 1.41, 39.16], [4.19, 8.72, 39.16], [0.13, 1.41, 39.16], [1.48, 8.72, 39.16], [2.84, 1.42, 37.51], [4.19, 8.73, 37.51], [0.13, 1.42, 37.51], [1.48, 8.73, 37.51], [0.13, 7.91, 36.99], [4.19, 0.6, 36.99], [2.84, 7.91, 36.99], [1.48, 0.6, 36.99], [0.13, 7.89, 35.34], [4.19, 0.59, 35.34], [2.84, 7.89, 35.34], [1.48, 0.59, 35.34], [2.84, 1.41, 34.83], [4.19, 8.72, 34.83], [0.13, 1.41, 34.83], [1.48, 8.72, 34.83], [2.84, 1.42, 33.18], [4.19, 8.73, 33.18], [0.13, 1.42, 33.18], [1.48, 8.73, 33.18], [0.13, 7.91, 32.66], [4.19, 0.6, 32.66], [2.84, 7.91, 32.66], [1.48, 0.6, 32.66], [0.13, 7.89, 31.01], [4.19, 0.59, 31.01], [2.84, 7.89, 31.01], [1.48, 0.59, 31.01], [2.84, 1.41, 30.49], [4.19, 8.72, 30.49], [0.13, 1.41, 30.49], [1.48, 8.72, 30.49], [2.85, 1.41, 28.86], [4.2, 8.75, 28.8], [0.12, 1.41, 28.86], [1.5, 8.72, 28.87], [0.2, 7.88, 28.26], [4.19, 0.64, 28.3], [2.83, 7.93, 28.39], [1.51, 0.59, 28.32], [0.2, 8.03, 26.65], [4.27, 0.54, 26.56], [2.88, 7.87, 26.72], [1.47, 0.54, 26.75], [4.26, 8.68, 26.62], [0.22, 1.45, 26.24], [1.53, 8.7, 26.13]], "relaxed_positions_A": [[5.35, 0.51, 6.63], [0.87, 8.28, 6.72], [3.27, 0.29, 6.8], [4.7, 2.63, 7.13], [2.88, 2.09, 7.8], [0.09, 6.87, 7.83], [1.1, 0.92, 8.39], [2.49, 8.78, 8.5], [2.05, 3.75, 8.58], [4.57, 5.41, 8.91], [1.66, 6.72, 8.96], [4.66, 8.28, 9.02], [5.42, 3.35, 9.11], [3.74, 1.37, 9.45], [5.42, 0.3, 10.1], [2.77, 5.18, 9.88], [1.65, 8.97, 10.6], [0.11, 6.92, 10.89], [0.69, 2.08, 10.93], [3.75, 3.74, 11.1], [1.1, 4.94, 11.21], [3.41, 6.6, 11.41], [2.81, 1.74, 11.48], [4.37, 9.48, 11.75], [2.71, 8.38, 12.3], [0.0, 3.51, 12.3], [1.03, 7.31, 12.88], [2.61, 5.32, 13.17], [2.01, 0.43, 13.2], [4.39, 2.05, 13.41], [1.68, 3.3, 13.51], [4.71, 4.92, 13.72], [5.31, 0.02, 13.76], [3.73, 7.78, 14.04], [0.0, 6.71, 14.62], [2.71, 1.84, 14.62], [1.68, 5.63, 15.2], [0.1, 3.65, 15.48], [0.7, 8.49, 15.51], [3.73, 0.37, 15.73], [1.03, 1.62, 15.82], [3.41, 3.24, 16.04], [2.81, 8.09, 16.07], [4.39, 6.11, 16.35], [2.71, 5.03, 16.93], [0.0, 0.16, 16.93], [1.03, 3.95, 17.51], [2.61, 1.97, 17.79], [2.01, 6.82, 17.82], [4.39, 8.44, 18.04], [1.68, 9.68, 18.14], [4.71, 1.56, 18.35], [5.31, 6.41, 18.38], [3.73, 4.43, 18.67], [0.0, 3.35, 19.25], [2.71, 8.22, 19.25], [1.66, 2.26, 19.83], [0.09, 0.26, 20.06], [0.7, 5.13, 20.14], [3.81, 6.79, 20.31], [1.04, 8.0, 20.45], [3.39, 9.64, 20.64], [2.82, 4.81, 20.66], [4.36, 2.71, 20.94], [2.71, 1.67, 21.5], [0.04, 6.56, 21.65], [1.02, 0.6, 22.11], [2.66, 8.4, 22.45], [2.01, 3.47, 22.58], [4.36, 5.0, 22.48], [1.88, 6.32, 22.61], [4.7, 7.95, 22.97], [5.26, 2.95, 22.97], [3.77, 0.99, 23.21], [0.08, 9.63, 23.71], [2.86, 4.94, 23.71], [1.83, 8.96, 24.53], [0.57, 1.68, 24.7], [3.9, 3.53, 24.69], [2.74, 1.48, 25.15], [1.48, 7.1, 44.6], [2.91, 2.97, 44.07], [1.47, 5.6, 44.08], [0.04, 2.97, 44.07], [4.18, 5.44, 43.91], [0.02, 6.2, 43.44], [1.48, 3.82, 43.68], [2.93, 6.2, 43.44], [4.18, 3.96, 43.45], [0.12, 6.29, 41.83], [1.47, 3.86, 41.96], [2.83, 6.29, 41.83], [4.18, 3.85, 41.83], [2.83, 3.03, 41.35], [1.47, 5.47, 41.35], [0.12, 3.03, 41.35], [4.18, 5.46, 41.32], [2.83, 3.02, 39.7], [1.47, 5.45, 39.7], [0.12, 3.02, 39.7], [4.18, 5.45, 39.7], [0.12, 6.28, 39.18], [1.47, 3.84, 39.18], [2.83, 6.28, 39.18], [4.18, 3.84, 39.18], [0.12, 6.29, 37.54], [1.47, 3.85, 37.54], [2.83, 6.29, 37.54], [4.18, 3.85, 37.54], [2.83, 3.03, 37.02], [1.47, 5.47, 37.02], [0.12, 3.03, 37.02], [4.18, 5.47, 37.02], [2.83, 3.02, 35.37], [1.47, 5.45, 35.37], [0.12, 3.02, 35.37], [4.18, 5.45, 35.37], [0.12, 6.28, 34.85], [1.47, 3.84, 34.85], [2.83, 6.28, 34.85], [4.18, 3.84, 34.85], [0.12, 6.29, 33.21], [1.47, 3.85, 33.21], [2.83, 6.29, 33.21], [4.18, 3.85, 33.21], [2.83, 3.03, 32.69], [1.47, 5.47, 32.69], [0.12, 3.03, 32.69], [4.18, 5.47, 32.69], [2.83, 3.02, 31.04], [1.47, 5.45, 31.04], [0.12, 3.02, 31.04], [4.18, 5.45, 31.04], [0.12, 6.28, 30.52], [1.47, 3.84, 30.52], [2.83, 6.28, 30.52], [4.18, 3.84, 30.52], [0.12, 6.3, 28.88], [1.45, 3.86, 28.88], [2.82, 6.3, 28.87], [4.17, 3.85, 28.92], [2.84, 3.0, 28.39], [1.43, 5.51, 28.34], [0.07, 3.01, 28.43], [4.23, 5.44, 28.3], [2.76, 3.07, 26.81], [1.54, 5.41, 26.71], [0.08, 3.04, 26.81], [4.1, 5.38, 26.71], [1.43, 3.88, 26.76], [2.85, 6.24, 26.67], [4.12, 3.86, 26.25], [4.18, 2.23, 44.6], [0.2, 7.84, 44.07], [4.18, 0.73, 44.08], [2.75, 7.84, 44.07], [1.47, 0.57, 43.91], [2.73, 1.33, 43.44], [4.18, 8.69, 43.68], [0.22, 1.33, 43.44], [1.48, 8.83, 43.45], [2.83, 1.42, 41.83], [4.18, 8.73, 41.96], [0.12, 1.42, 41.83], [1.47, 8.72, 41.83], [0.12, 7.9, 41.35], [4.18, 0.6, 41.35], [2.83, 7.9, 41.35], [1.47, 0.59, 41.32], [0.12, 7.89, 39.7], [4.18, 0.58, 39.7], [2.83, 7.89, 39.7], [1.47, 0.58, 39.7], [2.83, 1.41, 39.18], [4.18, 8.71, 39.18], [0.12, 1.41, 39.18], [1.47, 8.71, 39.18], [2.83, 1.42, 37.54], [4.18, 8.72, 37.54], [0.12, 1.42, 37.54], [1.47, 8.72, 37.54], [0.12, 7.9, 37.02], [4.18, 0.6, 37.02], [2.83, 7.9, 37.02], [1.47, 0.6, 37.02], [0.12, 7.89, 35.37], [4.18, 0.58, 35.37], [2.83, 7.89, 35.37], [1.47, 0.58, 35.37], [2.83, 1.41, 34.85], [4.18, 8.71, 34.85], [0.12, 1.41, 34.85], [1.47, 8.71, 34.85], [2.83, 1.42, 33.21], [4.18, 8.72, 33.21], [0.12, 1.42, 33.21], [1.47, 8.72, 33.21], [0.12, 7.9, 32.69], [4.18, 0.6, 32.69], [2.83, 7.9, 32.69], [1.47, 0.6, 32.69], [0.12, 7.89, 31.04], [4.18, 0.58, 31.04], [2.83, 7.89, 31.04], [1.47, 0.58, 31.04], [2.83, 1.41, 30.52], [4.18, 8.71, 30.52], [0.12, 1.41, 30.52], [1.47, 8.71, 30.52], [2.84, 1.41, 28.89], [4.19, 8.74, 28.84], [0.11, 1.41, 28.89], [1.49, 8.72, 28.91], [0.19, 7.88, 28.28], [4.18, 0.63, 28.32], [2.82, 7.92, 28.41], [1.49, 0.58, 28.34], [0.19, 8.02, 26.69], [4.26, 0.53, 26.6], [2.88, 7.86, 26.75], [1.46, 0.54, 26.77], [4.25, 8.68, 26.61], [0.22, 1.44, 26.25], [1.52, 8.7, 26.14]], "largest_force_eV_per_A": 0.023}, "notes_on_the_results": {"warnings": ["YScO₃'s bare levels, and so the dipole, are those of its partly filled plane, and may be far from a real surface's. So may the line-up, where the crystals hardly bond.", "The slab of BeO carries a field, by which its levels are put 1.58 eV higher at the interface than in its middle. The values are less sure for that.", "Alone, the slab of BeO has states deep in its gap, as a face that isn't fully reconstructed does. Its bare levels, the dipole and the work may therefore be far from a real surface's, and so may the line-up where the crystals hardly bond.", "The comparison with measurements ranked the pairs of endings by their works of separation less the learned potential's costs of cutting their faces, and wasn't repeated with this ranking."]}, "run_times": ["structure search with the learned potential PET-MAD and D3 (224 atoms): 776 s on 16 vCPUs (Intel Xeon).", "r²SCAN+rVV10 potentials and edges of a bulk crystal in our DFT code, 2 runs (4 to 20 atoms): 3 to 13 s each on 16 vCPUs (AMD EPYC).", "HSE06 band edges of a bulk crystal in our DFT code (20 atoms): 14 s on 60 vCPUs (AMD EPYC).", "HSE06 band edges of a bulk crystal in our DFT code (4 atoms): 4 s on 16 vCPUs (AMD EPYC).", "r²SCAN+rVV10 relaxation of a slab in our DFT code, 7 runs (80 to 224 atoms): 64 to 1,070 s each on 16 vCPUs (AMD EPYC).", "r²SCAN+rVV10 single point of a slab in our DFT code, 7 runs (80 to 224 atoms): 30 to 147 s each on 16 vCPUs (AMD EPYC, Intel Xeon).", "r²SCAN+rVV10 single points of two or three slabs that differ in their far faces, for the ranking, in our DFT code, 2 runs (72 to 88 atoms): 44 to 120 s each on 16 vCPUs (Intel Xeon).", "HSE06 band edges of YScO₃, at listed points and over the zone, in our DFT code (20 atoms): 14 s on 16 vCPUs (AMD EPYC).", "HSE06 band edges of BeO, at listed points and over the zone, in our DFT code (4 atoms): 6 s on 16 vCPUs (AMD EPYC)."]}